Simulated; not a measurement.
{"formula": "FrLi3S2", "space_group": "C2/m", "property": "effective masses", "method": {"name": "r²SCAN without spin–orbit coupling or phonons, as the bare bands' conductivity masses, averaged over each edge's carriers at 300 K", "program": "The DFT code and BoltzTraP2 26.3.1", "known_error": "In our tests against HSE06 with spin–orbit coupling, r²SCAN's mean masses were 8% off for the electrons of 12 semiconductors and 13% off for the holes of nine, which were mostly too light."}, "notes": ["A carrier's mass is the harmonic mean over directions.", "The distance to the next band is the least at one k-point, among the states within 0.1 eV of the edge.", "Spin–orbit coupling on its heavy atoms can change the masses markedly.", "The remaining notes are on the crystal's structure and ground state.", "Nearly all the compounds of Fr from which the hull is built are copies of like elements' compounds, so a missing competing phase is likelier than usual.", "The gap in r²SCAN is typically 20 to 30% too narrow, by our tests."], "structure": {"cell": {"a": 16.196, "b": 4.216, "c": 8.546, "beta": 112.04}, "sites": [["Fr", "4i", 0.1352, 0, 0.0418], ["Li", "4i", 0.0619, 0, 0.3913], ["Li", "4i", 0.311, 0, 0.5437], ["Li", "4i", 0.4061, 0, 0.3752], ["S", "4i", 0.1894, 0, 0.6414], ["S", "4i", 0.4726, 0, 0.7185]], "relaxed_in": "r²SCAN", "starting_structure": "a guess, made by putting other elements into another crystal's structure, with its cell estimated from like compounds, by learned potentials and a fit to DFT's volumes"}, "values": {"electron_mass_mₑ": 0.35, "electron_masses_by_direction_mₑ": {"at 20° from [10−1]": 0.32, "along b": 0.37, "at 17° from [101]": 0.38}, "electron_density_of_states_mass_mₑ": 0.34, "effective_density_of_conduction_states_at_300_K_per_cm3": 5.1e+18, "conduction_bottom_at": "Γ", "distance_to_the_next_conduction_band_eV": 0.74, "hole_mass_mₑ": 1.5, "hole_masses_by_direction_mₑ": {"at 14° from the normal to the ab plane": 0.68, "along b": 3.1, "at 14° from a": 4.3}, "hole_density_of_states_mass_mₑ": 2.2, "effective_density_of_valence_states_at_300_K_per_cm3": 7.9e+19, "valence_top_at": "Γ", "distance_to_the_next_valence_band_eV": 0.06}, "ground_state": {"method": "r²SCAN", "program": "dft", "energy_above_hull_meV_per_atom": 23, "magnetic_order": "none"}, "run_times": {"this_property": ["r²SCAN single point with band energies (12 atoms, 36 k-points, bands at 58 k-points): 15 s on 4 vCPUs (Intel Xeon).", "r²SCAN single point with band energies, 5 runs (12 atoms, 36 k-points): from 8 s (bands at 104 k-points) to 24 s (bands at 320 k-points) on 16 vCPUs (Intel Xeon), summing to 86 s.", "BoltzTraP2, band interpolation and Boltzmann transport (12 atoms, 5 bands, 682 irreducible k-points): 41 s on 4 vCPUs (Intel Xeon).", "Together these used 27 vCPU-minutes."]}}